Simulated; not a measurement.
{"series": "A film of polar (Pca2₁) HfO₂ (001), 8 cation planes thick, at the polar bulk's lattice, between O-ended RuO₂(100) electrodes, polarised upwards, with one O moved from the film's outermost layer into the electrode", "what_changes": "the defect's depth, from the bottom", "about": "These values are gathered from the members' own records, and the series may have further members that aren't given here. A pair of members is compared in the methods that have both. The methods disagree on it if two put it in opposite orders, each by more than any stated margin, and it's otherwise too close to tell if one is within that margin. Signs are counted likewise. A percentage is null where the mean size is within the margin. Agreement between methods doesn't show that they're right.", "quantities": [{"quantity": "the energy to make the defect, in eV", "methods_and_checks": ["Each is a shorted, periodic stack at 0 K, relaxed in r²SCAN+rVV10 in VASP from one domain, with interfaces that the learned potential PET-MAD proposed. The other methods are single points on that structure. The electrodes are strained onto the film, by amounts and in cells that can differ between members. An alloy is one ordered arrangement. A stack with an electrode of pure Fe, Co or Ni has collinear spin, and any other has no spin, even if it's magnetic. A defect can trade electrons with the electrodes, and a charged one is then a sheet of charge, which can cost more than a dilute one would. Against measurements of which electrode takes more oxygen from Hf₀.₅Zr₀.₅O₂, three of four pairs are in the right order, which just misses our mark. TiN rightly comes before RuO₂, Mo and Pt, but W wrongly comes after Pt, by 0.3 eV (9%). Faces of nearly the same energy can have very different barriers, and the search can miss a lower one. Between HfO₂, Hf₀.₅Zr₀.₅O₂ and ZrO₂ on one electrode, beyond the usual shift between those films, 30% of the barriers differed by over 0.25 eV (14% of their mean), and the worst by 2.5 eV, which can reverse the change on switching. So such a difference may come from the face that was found, and not from the film or electrode."], "members": [{"member": "at the bottom face", "note": "There is one in 79 Å², and the emptied site is -1.3 Å above the bottom cation plane and the atom is -4.7 Å above the bottom cation plane. It has doubts on spin and a change in the film itself.", "r²SCAN+rVV10": 3.84, "PBEsol": 3.74, "LDA": 3.81, "RPBE": 3.75}, {"member": "at the top face", "note": "There is one in 79 Å², and the emptied site is 18.9 Å above the bottom cation plane and the atom is 22.1 Å above the bottom cation plane. It has doubts on spin.", "r²SCAN+rVV10": 5.56, "PBEsol": 5.32, "LDA": 5.4, "RPBE": 5.35}], "agreement": {"margin": 0.05, "all methods": {"on_each_member's_sign": {"agree": 2, "disagree": 0}, "on_each_pair's_order": {"agree": 1, "disagree": 0}}, "PBEsol against r²SCAN+rVV10": {"on_each_member's_sign": {"agree": 2, "disagree": 0}, "on_each_pair's_order": {"agree": 1, "disagree": 0}, "mean_difference": -0.17, "mean_absolute_difference_as_percent_of_the_mean_size": 3.6, "mean_absolute_difference_in_changes_between_members_as_percent_of_their_mean_size": 8.1}, "LDA against r²SCAN+rVV10": {"on_each_member's_sign": {"agree": 2, "disagree": 0}, "on_each_pair's_order": {"agree": 1, "disagree": 0}, "mean_difference": -0.095, "mean_absolute_difference_as_percent_of_the_mean_size": 2.0, "mean_absolute_difference_in_changes_between_members_as_percent_of_their_mean_size": 7.6}, "RPBE against r²SCAN+rVV10": {"on_each_member's_sign": {"agree": 2, "disagree": 0}, "on_each_pair's_order": {"agree": 1, "disagree": 0}, "mean_difference": -0.15, "mean_absolute_difference_as_percent_of_the_mean_size": 3.2, "mean_absolute_difference_in_changes_between_members_as_percent_of_their_mean_size": 7.0}}}]}